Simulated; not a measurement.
{"reaction": "Ni(dmap)2 + OH → Ni(CH3N(CH3)CH2CH(CH2)O)(dmap) + H2O", "what": "Abstraction in the gas: OH takes H from C.", "abbreviations": {"dmap": "1-dimethylamino-2-propoxide, C5H12NO"}, "about": "One reaction of two uncharged molecules in the gas. The first is a precursor for atomic layer or chemical vapour deposition, a fragment of one or the product of its earlier exchanges, and the other a co-reactant, etchant, by-product or radical that it may meet. Such reactions run where doses overlap, and are only analogues of those on a surface. The reaction was listed by rule, so the same pair may react faster in another way, and its molecules may never have been made. Each is taken as a monomer, though some, such as BH3 and many of Al's, dimerise. Formulas show which atoms are joined, and no multiple bonds.", "method": {"program": "PySCF 2.15.1, in Gaussian basis sets with density fitting. Elements beyond Kr have scalar-relativistic core potentials, and lighter ones no relativity.", "search": "The learned potential OrbMol-v2 searched each molecule's shapes, conformers and spins. It sought the path from random guesses with the bonds half made, and by drawing the free molecules together, and followed each saddle down on both sides. Isomers of one complex are taken to interconvert freely.", "structures": "The lowest few forms of each molecule and the lowest path's saddles were relaxed in ωB97X-D3(BJ), in def2-TZVP with def2-SVP on C and H. So were that path's intermediates, and the reactants' complex and the deepest one where the potential binds them by over 34 kJ/mol, in one whole spin. That functional also gave the harmonic vibrations (by finite differences), the dipoles, the Mayer bond orders and the Hirshfeld charges, whose free atoms are spherical, spin-restricted Hartree–Fock ones.", "energies": "Single points on those structures in def2-TZVPD, with no counterpoise correction. ωB97M-V is the main method, and each molecule has the spin that is lowest in it. Open shells are unrestricted, and so is a singlet saddle, pair's complex or molecule with a partly filled d shell, where ωB97X-D3(BJ) finds that lower. Those states were tested for stability only in that functional, from which the others start. The d⁰ molecules of Cr, Ru and Os were tested too, unless a doubt says otherwise, but are taken as open shells only where all four functionals prefer that by 8 kJ/mol or more, since exact exchange favours it. Other singlet molecules are restricted and untested. r²SCAN has no exact exchange, and usually puts barriers too low. Spin–orbit coupling is left out, but for the levels of free O, OH and halogen atoms, which are from separate first-order PBE0 runs in our DFT code.", "thermal_terms": "Ideal gases at 1 bar, of rigid rotors with unscaled harmonic vibrations, each in one conformer. The entropy of modes under about 100 cm⁻¹ is damped by Grimme's formula. All the methods share these terms.", "rates": "Transition-state theory from the free reactants over each saddle, with Eckart's tunnelling. That is in series with their meeting, as hard spheres 5 Å across, and with the products' parting, by detailed balance with such a meeting (or for a single product, with its falling apart at kT/h). They're forward rates, in the limit of high pressure, with any complex in a steady state. An error of 10 kJ/mol changes one eightfold at 300 °C. The shared entropies' error can be tenfold too, and isn't in the spread."}, "known_errors": ["Against measurements on small molecules, ωB97M-V missed three of our five marks. Its reaction enthalpies are off by 7 kJ/mol on average (8%) in 27 cases with no transition metal, which passed, and by 20 (24%) in 14 with one, which missed. Its 16 rates of abstraction are off threefold on average, which passed. Its 12 other rates are off twentyfold, and their changes between like cases by 106%, which missed. The worst are its only two of transition metals: Ti(NMe2)4 with NH3 is ten million times too slow, for no known reason, and Fe(CO)4 with H2, which changes spin, 20,000 times too fast. Its 20 activation energies are off by 7 kJ/mol (42%), which missed. In that order CCSD(T), which lacks that Ti case, is off by 6%, 16%, elevenfold, eightfold and 21%. Four more cases have no calculated rate. Nearly all the rates are of silanes and germanes, and none is of Mo, W, Ru, Rh or Ir, nor of an exchange between centres, a silylation, an addition to an oxo or a transfer of O.", "In 47 random cases with a rate, most of them small, a separate search from other random starts gave one over ten times higher in 1 (2%), by 300,000 times, and over ten times lower in 2.", "DFT refines only the potential's lowest saddle for a stage, unless that fails. "], "molecules": {"Ni(dmap)2": {"spin": "singlet", "other_spins_over_it_kJ_mol": {"triplet": {"ωB97M-V": 12.9, "PW6B95-D3(BJ)": 12.9, "PBE0-D3(BJ)": 5.3, "r²SCAN-D4": 21.1}}, "reacting_bonds": ["C–H 1.10 Å, order 0.96"], "charges_e": ["Ni +0.17", "C -0.13"], "dipole_D": 0.41, "symmetry_number": 2}, "OH": {"spin": "doublet", "dipole_D": 1.75, "symmetry_number": 1}, "Ni(CH3N(CH3)CH2CH(CH2)O)(dmap)": {"spin": "doublet", "other_spins_over_it_kJ_mol": {"quartet": {"ωB97M-V": 15.7, "PW6B95-D3(BJ)": 16.2, "PBE0-D3(BJ)": 8.2, "r²SCAN-D4": 24.3}}, "charges_e": ["Ni +0.17"], "dipole_D": 0.46, "symmetry_number": 1}, "H2O": {"spin": "singlet", "reacting_bonds": ["O–H 0.96 Å, order 1.00"], "dipole_D": 2.05, "symmetry_number": 2}}, "reaction_enthalpy_at_298_K_kJ_mol": {"ωB97M-V": -61.6, "PW6B95-D3(BJ)": -61.9, "PBE0-D3(BJ)": -64.7, "r²SCAN-D4": -71.2, "range": "9.6 kJ/mol, 15% of their mean size", "signs": "agree"}, "of_which_zero_point_kJ_mol": -6.3, "reaction_entropy_at_298_K_J_mol_K": 23.8, "ωB97M-V_reaction_free_energy_at_1_bar_kJ_mol": {"100 °C": -70.5, "200 °C": -73.0, "300 °C": -75.6, "400 °C": -78.3}, "paths": [{"whole_spin": "doublet", "tries": 224, "path": "The lowest found. A lower one may exist.", "stages": [{"saddle_between": "the reactants' complex and the products' complex, by descents on the potential, whose saddle is like this one", "imaginary_mode_cm-1": "1455i", "enthalpy_over_the_free_reactants_at_298_K_kJ_mol": {"ωB97M-V": -19.7, "PW6B95-D3(BJ)": -27.2, "PBE0-D3(BJ)": -33.9, "r²SCAN-D4": -48.0, "range": "28.3 kJ/mol, 88% of their mean size", "signs": "agree"}, "of_which_zero_point_kJ_mol": -3.5, "entropy_at_298_K_J_mol_K": -144.9, "parting": ["C–H 1.25 Å, order 0.63"], "forming": ["O–H 1.27 Å, order 0.43"], "other_bonds_between_the_two": ["C–O 2.46 Å, order 0.12"], "charge_on_the_first_reactants_atoms_e": 0.17, "spin_on_them": 0.43, "structure_Å": "Ni 0.00 0.00 0.00; C 3.23 -2.39 0.53; H 3.43 -3.42 0.22; H 4.14 -1.78 0.59; H 2.82 -2.45 1.71; C 2.11 -1.69 -0.24; H 2.50 -1.48 -1.26; O 1.73 -0.51 0.41; C 0.88 -2.59 -0.35; H 1.02 -3.46 -1.02; H 0.62 -2.95 0.66; N -0.26 -1.76 -0.82; C -0.21 -1.55 -2.28; H 0.75 -1.10 -2.56; H -0.33 -2.51 -2.81; H -1.02 -0.86 -2.56; C -1.55 -2.36 -0.45; H -1.66 -3.35 -0.94; H -2.35 -1.68 -0.76; H -1.59 -2.49 0.64; C -3.40 2.18 -0.11; H -3.78 1.65 0.78; H -3.59 3.26 0.01; H -3.96 1.83 -0.99; C -1.92 1.89 -0.30; H -1.57 2.46 -1.19; O -1.70 0.52 -0.47; C -1.10 2.34 0.90; H -1.55 1.92 1.81; H -1.04 3.44 1.02; N 0.27 1.77 0.79; C 0.94 1.72 2.10; H 0.35 1.11 2.79; H 1.04 2.74 2.51; H 1.93 1.26 1.97; C 1.10 2.53 -0.16; H 0.60 2.57 -1.14; H 1.26 3.56 0.21; H 2.06 2.02 -0.27; O 2.14 -2.06 2.71; H 1.80 -1.27 2.23"}], "lowest_complexes_found": [{"what": "the reactants' complex", "enthalpy_over_the_free_reactants_at_298_K_kJ_mol": {"ωB97M-V": -136.8, "PW6B95-D3(BJ)": -140.2, "PBE0-D3(BJ)": -140.5, "r²SCAN-D4": -186.3, "range": "49.5 kJ/mol, 33% of their mean size", "signs": "agree"}, "entropy_at_298_K_J_mol_K": -147.8, "parting": ["C–H 1.10 Å, order 0.96"], "forming": ["O–H 3.39 Å, order 0.00"], "other_bonds_between_the_two": ["Ni–O 1.95 Å, order 0.78"], "charge_on_the_first_reactants_atoms_e": 0.32, "spin_on_them": 0.76}]}], "rates": {"°C": [100, 200, 300, 400], "log10_rate_constant_cm3_per_molecule_and_s": {"ωB97M-V": [-11.3, -11.7, -11.9, -12.1], "PW6B95-D3(BJ)": [-10.3, -10.9, -11.3, -11.5], "PBE0-D3(BJ)": [-9.6, -10.2, -10.7, -11.0], "r²SCAN-D4": [-9.3, -9.3, -9.6, -10.0], "range": [2.0, 2.4, 2.3, 2.1]}, "ωB97M-V_log10_chance_per_collision": [-2.0, -2.5, -2.8, -3.0], "ωB97M-V_limited_at_300_°C_by": "a saddle", "ωB97M-V_tunnelling_factor_at_the_highest_saddle": [1.0, 1.0, 1.0, 1.0]}, "doubts": ["Some of these results are doubtful; see the notes after them."], "notes_on_the_results": {"doubts": ["Its highest saddle lies below the free reactants in electronic energy, where transition-state theory overstates the rate. No barrier was sought on the way into the complex before it."]}, "run_times": ["search over shapes, conformers and spins, with the learned potential OrbMol-v2, 2 runs (38 to 39 atoms): 171 to 266 s each on 16 vCPUs (AMD EPYC, Intel Xeon).", "ωB97X-D3(BJ) relaxations and vibrations, and single points in four functionals, in PySCF (39 atoms): 8,293 s on 32 vCPUs (AMD EPYC).", "search over shapes, conformers and spins, with the learned potential OrbMol-v2, 2 runs (2 to 3 atoms): 9 to 13 s each on 4 vCPUs (Intel Xeon).", "ωB97X-D3(BJ) relaxations and vibrations, and single points in four functionals, in PySCF, 2 runs (2 to 3 atoms): 7 to 18 s each on 4 vCPUs (AMD EPYC).", "ωB97X-D3(BJ) relaxations and vibrations, and single points in four functionals, in PySCF (38 atoms): 34,571 s on 16 vCPUs (Intel Xeon).", "search for a reaction's path, with the learned potential OrbMol-v2, 2 runs (41 atoms): 1,451 to 2,255 s each on 16 vCPUs (AMD EPYC, Intel Xeon).", "ωB97X-D3(BJ) saddle search and vibrations, and single points in four functionals, in PySCF (41 atoms): 16,188 s on 32 vCPUs (Intel Xeon).", "ωB97X-D3(BJ) relaxation of a complex, its vibrations, and single points in four functionals, in PySCF (41 atoms): 13,773 s on 32 vCPUs (AMD EPYC)."]}